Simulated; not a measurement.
{"formula": "LaPtZnAl2", "space_group": "P4/nmm", "property": "plasma frequency and Fermi velocity", "method": {"name": "r²SCAN", "program": "The DFT code and BoltzTraP2 26.3.1", "known_error": "In our tests on 28 metals, its plasma frequencies missed the measured ones by 13% in the median and were mostly too high, most of all in the magnets Fe and FeSn, at 1.7 and 2.6 times the measured."}, "notes": ["BoltzTraP2 interpolated the bands from 1650 irreducible k-points. The sums over the Fermi surface are at 300 K, without spin–orbit coupling. The plasma frequency is Drude's, unscreened. All electrons are taken to have one mean free path λ, which isn't calculated. Correlations that make electrons heavier are left out."], "structure": {"origin_choice": 2, "cell": {"a": 4.344, "c": 10.536}, "sites": [["La", "2c", 0.25, 0.25, 0.2495], ["Pt", "2c", 0.25, 0.25, 0.6257], ["Zn", "2a", 0.75, 0.25, 0], ["Al", "2b", 0.75, 0.25, 0.5], ["Al", "2c", 0.25, 0.25, 0.8616]], "relaxed_in": "r²SCAN", "starting_structure": "a guess, made by putting other elements into another crystal's structure, and relaxing or resizing it with learned potentials"}, "values": {"plasma_frequency_eV": 4.4, "rms_fermi_velocity_1e5_m_per_s": 5.25, "resistivity_times_mean_free_path_1e-16_ohm_m2": 14.6, "lowest_plasma_frequency_eV": 2.97, "highest_plasma_frequency_eV": 4.97, "resistivity_times_mean_free_path_along_best_axis_1e-16_ohm_m2": 11.5, "resistivity_times_mean_free_path_along_worst_axis_1e-16_ohm_m2": 31.9}, "ground_state": {"method": "r²SCAN", "program": "dft", "energy_above_hull_meV_per_atom": 0, "magnetic_order": "none"}, "notes_on_the_results": {"notes": ["The plasma frequency is 4.97 eV in the ab plane and 2.97 along c, with a root mean square of 4.40. On their own k-mesh, these sums have 0.53 states per eV and atom at the Fermi level.", "The resistivity times λ is 11.5 × 10⁻¹⁶ Ω m² in the ab plane and 31.9 along c, with a harmonic mean of 14.6."]}, "run_times": {"this_property": ["r²SCAN single point with band energies (10 atoms, 256 k-points, bands at 50 k-points): 18 s on 4 vCPUs (AMD EPYC).", "r²SCAN single point with band energies, 8 runs (10 atoms, 256 k-points): from 11 s (bands at 115 k-points) to 41 s (bands at 1,650 k-points) on 16 vCPUs, summing to 2.5 min.", "BoltzTraP2, band interpolation and Boltzmann transport, 5 runs (10 atoms, 7 bands): from 3 s (50 irreducible k-points) to 19 s (1,650 irreducible k-points) on 4 vCPUs (AMD EPYC), summing to 36 s.", "Together these used 43 vCPU-minutes."]}}